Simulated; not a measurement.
{"subject": "The ideal tensile strength of the Σ5 (310)[001] symmetric tilt boundary of Ag (fcc), with Ga in place of Ag", "series": ["Tensile strength of the Σ5 (310)[001] symmetric tilt boundary of Ag (fcc) with guests, at 3.8 atoms per nm²", "Tensile strength of grain boundaries of Ag (fcc) with Ga"], "method": "Plane-wave PAW DFT in VASP 6.6.1 (our patched build, which its runs name), at 0 K, without vibrations or spin–orbit coupling. A periodic bicrystal is stretched along its boundaries' normal, with its width held at the bulk's and no shear strain, and its atoms are relaxed at each step. The strength is the highest normal stress on that path. r²SCAN, PBEsol and RPBE each have a path of their own, on their own lattice and with their own random shaking. The cell is too small for a crack or a dislocation to start locally, so this is an ideal strength, far above a real one. The cell has 40 sites, is 4.1 Å across at its narrowest, and has two equivalent boundaries about 13 Å apart. Their starting form was proposed by a search on potentials, relaxed by DFT in our DFT code, and scaled to VASP's lattice. Strains count from that clean cell's height. Each boundary has one Ga atom for every 0.27 nm², started at the site that was lowest for it in a wider cell, though another may be lower at this coverage. Whether so much would gather there isn't tested. A large guest's path starts compressed, and that of a small one on a site may start stretched. The clean boundary is pulled in the same cell, which may be wider than its smallest repeat, and so weaker. The steps are of 3% strain, until the stress has fallen by a fifth, or for three steps after its highest. A bicrystal goes on past such a fall while it has slid more than it has opened, and for up to six steps after its highest while its stress is rising again. Two more, of 1.5% and 0.75%, then start from the highest point so far, and from any earlier peak that it fell a fifth from. Each step's start is shaken by 0.02 Å, and relaxed without symmetry, by an optimiser of ours, to 0.008 eV/Å, or until its stress is 30% under the highest. So a stress that is marked as not fully relaxed shows only where we stopped, and might have fallen to nothing. No test for saddles follows, and the highest point usually lies slightly past an instability. The datasets are Ag and Ga_d, the cutoff is 450 eV, and the Gaussian smearing is 0.15 eV. The bicrystal's mesh is 7×5×1. Stresses are corrected for the basis's own (Pulay) stress, which was found from the bulk's energies, and is +0.0 GPa in r²SCAN. The k-points that are listed for the lattice's runs are counted before the crystal's symmetry reduced them. The paths have no spin.", "known_errors": "In our tests, other shaking and a finer k-mesh changed 15 strengths of six boundaries by a median 2%, but one by over 10% (Cu with Bi), and moved Cu's stresses before the peak by up to 9% of its strength, and Al's by about 5%. Merely rerunning an Ir boundary that rearranges changed its strength by up to 12%. Doubling the cell's narrow side lowered the strength of Mo's Σ5 (310) by 11%, and made the Σ3 (111) of Mo and W give way sooner too, but didn't change that of NiAl's Σ5 (310). A second code, our DFT code, with the unstretched cell's height and shear relaxed, gave seven r²SCAN strengths from 5% lower to 0.5% higher. ", "lab_check": "This sort passed its lab check, of the sign of a guest's effect in metals, but with no margin. By the median of two or three boundaries, r²SCAN had the right sign for 36 of 37 pairs of guest and metal that mechanical tests find embrittled, and for 4 of 6 that they find strengthened. Three of those six changes are within 2% of zero, and it wrongly has Th weaken Ir by about 30%. Two more pairs had too few values. Most of the measurements are loose, and the strengths' sizes are unchecked.", "the_clean_boundary": {"strain_percent_and_stress_GPa": {"r²SCAN": [[0.0], [3.0], [6.0], [9.0, 7.4], [12.0, 8.8], [13.5, 9.2], [14.25, 9.4], [15.0, 6.1, "not fully relaxed"]], "PBEsol": [[0.0], [3.0], [6.0], [9.0, 8.6], [12.0, 10.3], [13.5, 11.0], [14.25, 11.1], [15.0, 7.1, "not fully relaxed"], [18.0, 7.0, "not fully relaxed"], [21.0, "not fully relaxed"]], "RPBE": [[0.0], [3.0], [6.0], [9.0, 5.4], [12.0, 6.0], [12.75, 6.0], [13.5, "not fully relaxed"], [15.0, "not fully relaxed"], [18.0, "not fully relaxed"], [21.0, "not fully relaxed"]]}, "strength_GPa": {"r²SCAN": 9.4, "PBEsol": 11.1, "RPBE": 6.0}, "r²SCAN_at_the_highest_stress": {"mean_sideways_stress_GPa": 7.5, "shear_stress_on_the_plane_GPa": 0.0}, "r²SCAN_structures": {"most_stretched_bond": {"atoms": "Ag–Ag", "length_A": {"at_0_percent": 3.34, "at_the_highest_stress": 4.7}, "its_nearer_atom_from_a_boundary_A": 0.0}, "roomiest_hole": {"at_0_percent": {"radius_to_the_nearest_nucleus_A": 2.3, "that_atom's_first_distance_from_a_boundary_A": 2}, "at_the_highest_stress": {"radius_to_the_nearest_nucleus_A": 2.5, "that_atom's_first_distance_from_a_boundary_A": 1}, "at_15_percent_not_fully_relaxed": {"radius_to_the_nearest_nucleus_A": 3.1, "that_atom's_first_distance_from_a_boundary_A": 1}}, "largest_sideways_slip_between_neighbours_A": {"at_the_highest_stress": 0.2, "at_15_percent_not_fully_relaxed": 1.8}}}, "the_boundary_with_Ga": {"strain_percent_and_stress_GPa": {"r²SCAN": [[0.0, 1.0], [3.0], [6.0, 6.2], [9.0, 8.1], [12.0, 9.5], [13.5, 9.9], [14.25, 6.1, "not fully relaxed"], [15.0, 6.3, "not fully relaxed"]], "PBEsol": [[0.0, 1.1], [3.0, 4.5], [6.0, 7.2], [9.0, 9.3], [12.0, 10.9], [13.5, 11.4], [14.25, 11.3], [15.0, 7.1, "not fully relaxed"]], "RPBE": [[0.0], [3.0, 2.7], [6.0, 4.3], [9.0], [12.0, 6.5], [12.75, 6.5], [13.5, 4.2, "not fully relaxed"], [15.0, 4.3, "not fully relaxed"]]}, "strength_GPa": {"r²SCAN": 9.9, "PBEsol": 11.4, "RPBE": 6.5}, "r²SCAN_at_the_highest_stress": {"mean_sideways_stress_GPa": 7.6, "shear_stress_on_the_plane_GPa": 0.1}, "r²SCAN_structures": {"most_stretched_bond": {"atoms": "Ag–Ag", "length_A": {"at_0_percent": 3.31, "at_the_highest_stress": 4.58}, "its_nearer_atom_from_a_boundary_A": 0.0}, "roomiest_hole": {"at_0_percent": {"radius_to_the_nearest_nucleus_A": 2.3, "that_atom's_first_distance_from_a_boundary_A": 0}, "at_the_highest_stress": {"radius_to_the_nearest_nucleus_A": 2.5, "that_atom's_first_distance_from_a_boundary_A": 1}, "at_15_percent_not_fully_relaxed": {"radius_to_the_nearest_nucleus_A": 3.1, "that_atom's_first_distance_from_a_boundary_A": 2}}, "largest_sideways_slip_between_neighbours_A": {"at_the_highest_stress": 0.2, "at_15_percent_not_fully_relaxed": 1.6}}}, "result": {"strength_GPa": {"r²SCAN": 9.9, "PBEsol": 11.4, "RPBE": 6.5}, "change_from_the_clean_boundary_percent": {"r²SCAN": 5.2, "PBEsol": 2.1, "RPBE": 7.8}, "agreement": "The methods span 43% of the highest strength. In r²SCAN, PBEsol and RPBE it's within 10% of the clean boundary, which is too close to tell."}, "structure": {"about": "The bicrystal at its highest stress, relaxed in r²SCAN, in Cartesian Å. Its boundaries began near 0.5 and 0.0 of its height.", "cell": [[4.106, 0.0, 0.0], [0.0, 6.492, 0.0], [0.0, 0.0, 30.367]], "atoms": ["Ag 1.04 4.23 0.01", "Ag 3.09 2.16 0.83", "Ag 3.09 4.86 2.15", "Ag 1.04 2.88 2.85", "Ag 3.10 0.92 3.62", "Ag 1.04 5.48 4.36", "Ag 3.09 3.54 5.05", "Ag 1.04 1.62 5.78", "Ag 3.09 6.17 6.50", "Ag 1.04 4.23 7.24", "Ag 3.09 2.28 7.96", "Ag 1.04 0.34 8.69", "Ag 3.09 4.89 9.42", "Ag 1.04 2.97 10.15", "Ag 3.09 1.03 10.83", "Ag 1.04 5.58 11.58", "Ag 3.09 3.63 12.34", "Ag 1.04 1.65 13.04", "Ag 3.09 2.27 15.18", "Ag 1.04 4.35 14.37", "Ag 3.08 6.11 16.54", "Ag 1.02 1.63 17.33", "Ag 3.08 3.56 18.07", "Ag 1.02 5.50 18.78", "Ag 3.08 0.94 19.43", "Ag 1.02 2.89 20.22", "Ag 3.07 4.86 20.95", "Ag 1.02 0.32 21.68", "Ag 3.07 2.27 22.41", "Ag 1.02 4.22 23.14", "Ag 3.07 6.17 23.87", "Ag 1.02 1.62 24.60", "Ag 3.08 3.59 25.33", "Ag 1.02 5.54 26.12", "Ag 3.08 0.98 26.77", "Ag 1.02 2.92 27.48", "Ag 3.08 4.86 28.23", "Ag 1.03 0.38 29.01", "Ga 3.10 6.26 13.70", "Ga 1.05 0.25 1.48"]}, "run_times": ["r²SCAN stresses of the perfect crystal, for its lattice, in VASP (1 atoms): 77 s on 16 vCPUs (AMD EPYC).", "PBEsol stresses of the perfect crystal, for its lattice, in VASP (1 atoms): 43 s on 16 vCPUs (Intel Xeon).", "RPBE stresses of the perfect crystal, for its lattice, in VASP (1 atoms): 37 s on 16 vCPUs (AMD EPYC).", "r²SCAN relaxation in VASP, 16 runs (40 atoms): 933 to 6,667 s each on 32 vCPUs (AMD EPYC, Intel Xeon).", "PBEsol relaxation in VASP, 18 runs (40 atoms): 419 to 2,504 s each on 32 vCPUs (AMD EPYC, Intel Xeon).", "RPBE relaxation in VASP, 18 runs (40 atoms): 356 to 2,350 s each on 32 vCPUs (AMD EPYC, Intel Xeon)."]}